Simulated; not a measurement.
{"formula": "Tl3AsPo3", "space_group": "R3m", "property": "Bader charges", "method": {"name": "r²SCAN+rVV10, with Bader's analysis of the density", "program": "our DFT code", "known_error": "In our tests on over 100 crystals, our DFT code's and VASP's mean charges of an element differed by 0.01 e in the median, and by about 0.3 e at most, in perchlorates, where our DFT code's match a calculation with all the electrons."}, "notes": ["A Bader charge is not an oxidation state: in a salt it's usually smaller, and in an alloy it also counts how the atoms share the space.", "Our own script averages the atoms' charges, and gives any maximum of the density on a bond between two like atoms of a non-metal or metalloid to those atoms.", "Electrons between the atoms, as in an electride, count as an atom's unless the density has a maximum there.", "The values leave out spin–orbit coupling.", "The remaining notes are on the crystal's structure and ground state.", "Nearly all the compounds of Po from which the hull is built are copies of like elements' compounds, so a missing competing phase is likelier than usual."], "caution": "The crystal's structure or ground state is in some doubt; see the notes after the results.", "values": {"mean_charges_e": {"Tl": 0.36, "As": -0.18, "Po": -0.3}, "mean_basin_volumes_Å3": {"Tl": 33.1, "As": 26.0, "Po": 39.6}}, "structure": {"cell": {"a": 10.772, "c": 7.288}, "sites": [["Tl", "9b", 0.1307, 0.8693, 0], ["As", "3a", 0, 0, 0.644], ["Po", "9b", 0.1293, 0.8707, 0.4712]], "relaxed_in": "r²SCAN+rVV10", "starting_structure": "a guess, made by putting other elements into another crystal's structure, with its cell estimated from like compounds, by learned potentials and a fit to DFT's volumes"}, "ground_state": {"method": "r²SCAN+rVV10", "program": "our DFT code", "energy_above_hull_meV_per_atom": 64, "magnetic_order": "none"}, "notes_on_the_results": {"notes": ["The remaining notes are on the crystal's structure and ground state.", "The ground state's bands, in r²SCAN+rVV10, touch or overlap only slightly, and that functional can close a real gap.", "Spin–orbit coupling takes the ground state's density of states at the Fermi level from 0.04 to 0.07 per eV per atom."]}, "run_times": {"this_property": ["Our DFT code, r²SCAN+rVV10 single point with Bader charges (7 atoms, 448 k-points): 69 s on 4 vCPUs (Intel Xeon)."]}}